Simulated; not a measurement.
{"formula": "Y4RhIn12", "space_group": "Im-3m", "property": "Bader charges", "method": {"name": "r²SCAN, with Bader's analysis of the density", "program": "our DFT code", "known_error": "In our tests on over 100 crystals, our DFT code's and VASP's mean charges of an element differed by 0.01 e in the median, and by about 0.3 e at most, in perchlorates, where our DFT code's match a calculation with all the electrons."}, "notes": ["Sites are numbered by element in the order of the structure's list, and are given only where an element's atoms differ by 0.05 e or more.", "A Bader charge is not an oxidation state: in a salt it's usually smaller, and in an alloy it also counts how the atoms share the space.", "Our own script averages the atoms' charges, and gives any maximum of the density on a bond between two like atoms of a non-metal or metalloid to those atoms.", "Electrons between the atoms, as in an electride, count as an atom's unless the density has a maximum there."], "structure": {"cell": {"a": 9.333}, "sites": [["Y", "8c", 0.25, 0.25, 0.25], ["Rh", "2a", 0, 0, 0], ["In", "12d", 0.25, 0, 0.5], ["In", "12e", 0.2815, 0, 0]], "relaxed_in": "r²SCAN", "starting_structure": "a guess, made by putting other elements into a known structure and scaling its cell"}, "values": {"mean_charges_e": {"Y": 1.51, "Rh": -0.95, "In": -0.42}, "charges_of_unlike_sites_e": {"In1": -0.51, "In2": -0.34}, "mean_basin_volumes_Å3": {"Y": 17.8, "Rh": 21.8, "In": 26.1}}, "ground_state": {"method": "r²SCAN", "program": "our DFT code", "energy_above_hull_meV_per_atom": 27, "magnetic_order": "none"}, "run_times": {"this_property": ["Our DFT code, r²SCAN single point with Bader charges (17 atoms, 500 k-points): 18 s on 16 vCPUs (AMD EPYC)."]}}